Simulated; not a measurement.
{"title": "Ordered monolayers of R–SH (R = dodecyl) on bare CoSi₂(111), ending in a Si–Co–Si trilayer", "method": "Plane-wave PAW DFT in VASP 6.6.1, at 0 K with no vibrations. rev-vdW-DF2 relaxed the structures, and r²SCAN+rVV10, optB88-vdW and BEEF-vdW are single points on those. The three vdW-DFs use VASP's recommended PAW datasets at 500 eV, and r²SCAN+rVV10 harder ones at 600 eV. The single points have real-space projectors, a dipole correction and on a metal a finer mesh of k-points than the relaxations. Smearing is Gaussian, of 0.15 eV on a metal and otherwise 0.03, and energies are extrapolated to none. At each density, rigid molecules with extended chains were packed from random starts, the learned potential PET-MAD-S with D3 relaxed and varied the best of those, and DFT relaxed the lowest few. The free molecule is the lowest of up to four conformers, with its chain extended. Where a layer seemed to lie too high it had a further start, which was built from a like layer with another tail or on a like face, or came from a longer search on the potential.", "known_errors": "This kind of calculation missed our marks against measured monolayers, each of which was compared at its measured density, or else at the one with the lowest energy per molecule. For 33 layers the change of work function was off by 0.5 to 0.6 eV (69 to 87%, by the functional), mostly too negative, which is about as poor as guessing one value. Only 8 of those were measured from a clean face, and there rev-vdW-DF2 was off by 0.4 eV (56%). The tilts of 22 were off by 23° (109%), mostly too large. The thicknesses of 13 were off by 18%, and the densities of 18 by 19%, both mostly too small. The energies are unchecked. A second, harder search of 55 random layers found a packing over 0.1 eV lower for 3 of them, by up to 0.3 eV (16%). It moved their changes of work function, which depend strongly on the packing, by about 0.14 eV (12%) on average, and by up to 1.6 eV. Finer k-points moved 16 layers' energies by at most 0.02 eV (0.3% on average). The layer is a perfect crystal with at most three molecules in its cell, on a flat face. So small a cell can space the heads unevenly, which overstates a layer's crowding. A real layer has disordered chains, domains and pinholes, and may rebuild the face, as thiolates do on Cu, Ag and Au by binding adatoms. The search started from the stated form of the head, with acidic protons free to move, so another form may be lower. No barrier to forming the layer, or to its falling apart, was calculated. The energies leave out the entropy that a gas loses on binding, and any solvent, so they don't by themselves say which density forms. ", "face": {"name": "bare CoSi₂(111), ending in a Si–Co–Si trilayer", "made": "The slab was cut from the bulk crystal, with 3 Si–Co–Si trilayers. The lowest is held at the bulk's places. It keeps the lattice constants of r²SCAN+rVV10, and was relaxed again in each layer's own cell."}, "molecule": {"formula": "C₁₂H₂₆S", "smiles": "SCCCCCCCCCCCC", "R": "dodecyl"}, "equation": "R–SH → RS* + ½ H₂", "notation": "* marks what is on the face, and a negative energy is downhill from the clean face and the gas. A tilt is from the face's normal, and the thickness runs from the clean face's highest atom to each molecule's highest, both other than H, and is averaged over the cell's molecules. The change of work function is that of the vacuum level over the face, against that under the slab.", "layers": [{"molecules_per_nm²": 5.47, "area_per_molecule_Å²": 18.3, "molecules_in_the_cell": 2, "k_points": "7×7", "energy_per_area_in_rev-vdW-DF2_eV_per_nm²": -7.2, "work_function_of_the_clean_slab_eV": {"rev-vdW-DF2": 5.31, "r²SCAN+rVV10": 5.34, "optB88-vdW": 5.31, "BEEF-vdW": 5.36}, "gauche_bonds_within_the_cell's_tails": 0, "each_molecule's_bonds_to_the_face_Å": ["S–Si 2.21, S–Co 2.28", "S–Si 2.23, S–Co 2.31"], "packings_relaxed_with_the_potential": 80, "DFT's_other_packings_above_it_eV_per_molecule": [0.01, 0.03, 0.04]}, {"molecules_per_nm²": 4.1, "area_per_molecule_Å²": 24.4, "molecules_in_the_cell": 2, "k_points": "6×6", "energy_per_area_in_rev-vdW-DF2_eV_per_nm²": -9.3, "work_function_of_the_clean_slab_eV": {"rev-vdW-DF2": 5.32, "r²SCAN+rVV10": 5.34, "optB88-vdW": 5.32, "BEEF-vdW": 5.37}, "gauche_bonds_within_the_cell's_tails": 0, "each_molecule's_bonds_to_the_face_Å": ["S–Si 2.21, S–Co 2.34", "S–Si 2.21, S–Co 2.34"], "packings_relaxed_with_the_potential": 80, "DFT's_other_packings_above_it_eV_per_molecule": [0.16, 0.17]}, {"molecules_per_nm²": 3.28, "area_per_molecule_Å²": 30.5, "molecules_in_the_cell": 2, "k_points": "5×7", "energy_per_area_in_rev-vdW-DF2_eV_per_nm²": -7.6, "work_function_of_the_clean_slab_eV": {"rev-vdW-DF2": 5.32, "r²SCAN+rVV10": 5.34, "optB88-vdW": 5.32, "BEEF-vdW": 5.37}, "gauche_bonds_within_the_cell's_tails": 0, "each_molecule's_bonds_to_the_face_Å": ["S–Si 2.23, S–Co 2.31", "S–Si 2.23, S–Co 2.33"], "packings_relaxed_with_the_potential": 80, "DFT's_other_packings_above_it_eV_per_molecule": [0.08, 0.13]}], "between_the_densities": {"molecules_per_nm²_with_the_lowest_energy_per_molecule": {"rev-vdW-DF2": 3.28, "r²SCAN+rVV10": 4.1, "optB88-vdW": 3.28, "BEEF-vdW": 3.28}, "one_density_is_within_0.05_eV_of_the_lowest_in_every_method": true, "energy_of_each_added_molecule_eV": {"from 3.28 to 4.10 per nm²": {"rev-vdW-DF2": -2.1, "r²SCAN+rVV10": -2.5, "optB88-vdW": -2.5, "BEEF-vdW": -0.8}}, "note": "An added molecule's energy is a small difference between two layers, which magnifies their errors several times."}, "structure_of_one_layer": {"molecules_per_nm²": 4.1, "cell_Å": [[-7.506, 0.0, 0.0], [0.0, -6.5, 0.0], [0.0, 0.0, 42.0]], "atoms_Å": ["Si -1.88 -3.25 1.00 held", "Co -1.88 -1.08 1.77 held", "Si -3.75 -2.17 2.53 held", "Si -5.63 -1.07 4.04", "Co -7.48 -2.16 4.91", "Si -7.51 0.00 5.75", "Si -3.76 -2.18 7.17", "Co -5.61 -3.28 8.15", "Si -5.58 -1.05 8.66", "Si -5.63 -3.25 1.00 held", "Co -5.63 -1.08 1.77 held", "Si 0.00 -2.17 2.53 held", "Si -1.87 -1.10 4.04", "Co -3.77 -2.18 4.87", "Si -3.75 -0.01 5.68", "Si -7.48 -2.13 7.20", "Co -1.86 -3.25 7.99", "Si -1.95 -1.14 8.65", "Si 0.00 0.00 1.00 held", "Co 0.00 -4.33 1.77 held", "Si -1.88 -5.42 2.53 held", "Si -3.75 -4.35 4.04", "Co -5.65 -5.41 4.91", "Si -5.63 -3.25 5.75", "Si -1.87 -5.44 7.17", "Co -3.76 0.00 7.99", "Si -3.68 -4.39 8.65", "Si -3.75 0.00 1.00 held", "Co -3.75 -4.33 1.77 held", "Si -5.63 -5.42 2.53 held", "Si -7.51 -4.32 4.04", "Co -1.86 -5.43 4.87", "Si -1.87 -3.26 5.68", "Si -5.65 -5.38 7.20", "Co -7.52 -0.03 8.15", "Si -7.56 -4.30 8.66", "S -7.33 -5.72 10.34", "C -8.86 -5.46 11.34", "C -8.64 -5.97 12.76", "C -8.46 -7.49 12.90", "C -8.51 -7.91 14.36", "C -8.37 -9.41 14.60", "C -8.49 -9.78 16.08", "C -8.38 -11.28 16.36", "C -8.50 -11.63 17.84", "C -8.40 -13.13 18.10", "C -8.51 -13.52 19.57", "C -8.40 -15.04 19.78", "C -8.51 -15.47 21.24", "H -9.71 -5.96 10.85", "H -9.05 -4.37 11.33", "H -9.52 -5.67 13.35", "H -7.78 -5.46 13.22", "H -9.25 -8.01 12.32", "H -7.50 -7.80 12.43", "H -7.72 -7.38 14.93", "H -9.47 -7.57 14.80", "H -9.14 -9.95 14.01", "H -7.39 -9.76 14.20", "H -9.46 -9.41 16.46", "H -7.72 -9.24 16.66", "H -7.42 -11.66 15.97", "H -9.17 -11.81 15.79", "H -7.72 -11.10 18.41", "H -9.47 -11.26 18.23", "H -7.44 -13.51 17.69", "H -9.19 -13.66 17.52", "H -9.47 -13.16 19.99", "H -7.72 -13.01 20.16", "H -7.45 -15.39 19.35", "H -9.19 -15.53 19.18", "H -9.47 -15.16 21.68", "H -7.70 -15.03 21.85", "H -8.44 -16.57 21.34", "S -5.81 -2.47 10.34", "C -4.28 -2.22 11.35", "C -4.49 -2.75 12.76", "C -4.68 -4.26 12.88", "C -4.64 -4.69 14.35", "C -4.78 -6.19 14.57", "C -4.66 -6.56 16.05", "C -4.77 -8.06 16.33", "C -4.66 -8.42 17.81", "C -4.76 -9.92 18.07", "C -4.66 -10.31 19.55", "C -4.77 -11.82 19.75", "C -4.68 -12.26 21.21", "H -4.09 -1.13 11.35", "H -3.43 -2.71 10.84", "H -5.35 -2.23 13.22", "H -3.61 -2.45 13.35", "H -5.63 -4.57 12.41", "H -3.88 -4.78 12.31", "H -3.68 -4.35 14.80", "H -5.43 -4.16 14.91", "H -5.75 -6.54 14.17", "H -4.00 -6.72 13.99", "H -5.44 -6.03 16.63", "H -3.70 -6.19 16.45", "H -3.99 -8.60 15.77", "H -5.74 -8.44 15.93", "H -3.70 -8.04 18.21", "H -5.45 -7.89 18.38", "H -3.97 -10.44 17.50", "H -5.72 -10.29 17.66", "H -5.46 -9.80 20.12", "H -3.70 -9.95 19.97", "H -3.97 -12.32 19.17", "H -5.72 -12.18 19.31", "H -5.50 -11.81 21.81", "H -3.73 -11.94 21.67", "H -4.75 -13.35 21.31"]}, "run_times": ["rev-vdW-DF2 relaxation of a molecule in VASP, with the learned potential PET-MAD-S choosing the steps, 2 runs (39 atoms): 254 to 431 s each on 32 vCPUs (AMD EPYC).", "single points of a molecule in VASP, in rev-vdW-DF2, optB88-vdW, BEEF-vdW (39 atoms): 370 s on 32 vCPUs (AMD EPYC).", "single points of a molecule in VASP, in r²SCAN+rVV10 (39 atoms): 375 s on 32 vCPUs (AMD EPYC).", "rev-vdW-DF2 relaxation of a molecule in VASP, with the learned potential PET-MAD-S choosing the steps (2 atoms): 160 s on 8 vCPUs (AMD EPYC).", "single points of a molecule in VASP, in rev-vdW-DF2, optB88-vdW, BEEF-vdW (2 atoms): 206 s on 8 vCPUs (AMD EPYC).", "single points of a molecule in VASP, in r²SCAN+rVV10 (2 atoms): 183 s on 8 vCPUs (AMD EPYC).", "search over packings with the learned potential PET-MAD-S and D3, 3 runs (103 to 121 atoms): 388 to 541 s each on 32 vCPUs (AMD EPYC, Intel Xeon).", "rev-vdW-DF2 relaxation in VASP, with the learned potential PET-MAD-S choosing the steps, 10 runs (103 to 121 atoms): 1,208 to 9,343 s each on 32 vCPUs (AMD EPYC, Intel Xeon).", "rev-vdW-DF2 relaxation in VASP, with the learned potential PET-MAD-S choosing the steps, 7 runs (27 to 45 atoms): 1,253 to 2,552 s each on 16 vCPUs (AMD EPYC, Intel Xeon).", "single points in VASP, in rev-vdW-DF2, optB88-vdW, BEEF-vdW, 4 runs (103 to 121 atoms): 2,105 to 3,948 s each on 32 vCPUs (AMD EPYC, Intel Xeon).", "single points in VASP, in r²SCAN+rVV10, 6 runs (27 to 121 atoms): 3,649 to 14,345 s each on 32 vCPUs (AMD EPYC, Intel Xeon).", "single points in VASP, in rev-vdW-DF2, with spin, 3 runs (103 to 121 atoms): 1,229 to 1,989 s each on 32 vCPUs (AMD EPYC, Intel Xeon).", "single points in VASP, in rev-vdW-DF2, optB88-vdW, BEEF-vdW, 4 runs (27 to 45 atoms): 4,076 to 5,196 s each on 16 vCPUs (AMD EPYC, Intel Xeon)."]}